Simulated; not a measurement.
{"formula": "FrTlS", "space_group": "Pnma", "property": "band gap", "method": {"name": "HSE06, without phonons or spin–orbit coupling, but for the values that name the coupling", "program": "dft", "known_error": "In our tests on 150 semiconductors to which it gave 1 to 4 eV, HSE06 missed the measured gap by 0.3 eV on average, and was up to about 1 eV too narrow in ionic ones."}, "notes": ["The change that spin–orbit coupling makes to the gap is from HSE06 made self-consistent with it.", "Coordinates of k are in the reciprocal axes of the conventional cell.", "The remaining notes are on the crystal's structure and ground state.", "Nearly all the compounds of Fr from which the hull is built are copies of like elements' compounds, so a missing competing phase is likelier than usual."], "values": {"band_gap_eV": 2.23, "gap_type": "indirect", "valence_top_at": "Γ", "conduction_bottom_at": "zone-boundary point k = (0.5, 0, 0.5)", "least_direct_gap_eV": 2.35, "least_direct_gap_at": "zone-boundary point k = (0.5, 0, 0.5)", "band_gap_with_spin_orbit_eV": 2.18, "least_direct_gap_with_spin_orbit_eV": 2.3}, "structure": {"cell": {"a": 8.285, "b": 4.257, "c": 12.365}, "sites": [["Fr", "4c", 0.0242, 0.25, 0.1987], ["Tl", "4c", 0.3204, 0.25, 0.9515], ["S", "4c", 0.1539, 0.25, 0.6028]], "relaxed_in": "r²SCAN+rVV10", "starting_structure": "a guess, made by putting other elements into another crystal's structure, with its cell estimated from like compounds, by learned potentials and a fit to DFT's volumes"}, "ground_state": {"method": "r²SCAN+rVV10", "program": "dft", "energy_above_hull_meV_per_atom": 0, "band_gap_eV": 1.81, "band_gap_with_spin_orbit_eV": 1.77, "magnetic_order": "none"}, "run_times": {"this_property": ["HSE06 single point with band energies (12 atoms, 30 k-points, bands at 3 k-points): 59 s on 32 vCPUs (Intel Xeon).", "HSE06 single point (12 atoms, 8 k-points): 16 s on 16 vCPUs (Intel Xeon).", "HSE06+SOC single point (12 atoms, 8 k-points): 6.2 min on 32 vCPUs (Intel Xeon).", "Together these used 3.9 vCPU-hours."]}}